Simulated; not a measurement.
{"formula": "Ba4PoSe3", "space_group": "Pmmm", "property": "band gap", "method": {"name": "HSE06, without phonons or spin–orbit coupling, but for the values that name the coupling", "program": "dft", "known_error": "We have no test against measurement on compounds of Po or At, and in our tests on 56 of Tl, Pb or Bi, HSE06 without spin–orbit coupling missed the measured gap by 0.5 eV on average, and was usually too wide."}, "notes": ["The change that spin–orbit coupling makes to the gap is from HSE06 made self-consistent with it.", "In our tests on 16 gaps under 4 eV, HSE06 with the coupling was 0.2 eV narrower than measured on average, and it can be 1 eV narrower in an ionic crystal.", "Coordinates of k are in the reciprocal axes of the conventional cell.", "The remaining notes are on the crystal's structure and ground state.", "Nearly all the compounds of Po from which the hull is built are copies of like elements' compounds, so a missing competing phase is likelier than usual."], "structure": {"cell": {"a": 4.756, "b": 6.772, "c": 9.557}, "sites": [["Ba", "1a", 0, 0, 0], ["Ba", "1c", 0, 0, 0.5], ["Ba", "2t", 0.5, 0.5, 0.2664], ["Po", "1e", 0, 0.5, 0], ["Se", "1g", 0, 0.5, 0.5], ["Se", "2s", 0.5, 0, 0.2541]], "relaxed_in": "r²SCAN+rVV10", "starting_structure": "a guess, made by putting other elements into another crystal's structure, with its cell estimated from like compounds, by learned potentials and a fit to DFT's volumes"}, "values": {"band_gap_eV": 2.32, "gap_type": "indirect, but nearly direct", "valence_top_at": "Γ", "conduction_bottom_at": "zone-boundary point k = (0.5, 0, 0)", "least_direct_gap_eV": 2.33, "least_direct_gap_at": "Γ", "band_gap_with_spin_orbit_eV": 1.78, "least_direct_gap_with_spin_orbit_eV": 1.79}, "ground_state": {"method": "r²SCAN+rVV10", "program": "dft", "energy_above_hull_meV_per_atom": 32, "band_gap_eV": 1.91, "band_gap_with_spin_orbit_eV": 1.41, "magnetic_order": "none"}, "run_times": {"this_property": ["HSE06 single point with band energies, 2 runs (8 atoms, bands at 1 k-point): 11 s (32 k-points) and 19 s (18 k-points) on 16 vCPUs.", "HSE06+SOC single point with band energies (8 atoms, 18 k-points, bands at 1 k-point): 7.6 min on 16 vCPUs (Intel Xeon).", "Together these used 2.2 vCPU-hours."]}}